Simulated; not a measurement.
{"formula": "Lu5Ru2O12", "space_group": "C2/m", "property": "phonon spectrum", "method": {"name": "harmonic phonons by finite displacements in r²SCAN", "program": "The DFT code for the forces and phonopy 4.13 for the interpolation, with our own scripts for the force constants and sums", "known_error": "In our tests of r²SCAN on magnetic insulators, mostly with a U, the highest optical frequency at Γ, without any longitudinal shift, was typically 1% from the measured one and at worst 35% (17 crystals), and the entropy, which lacks the spins' part, up to 22% too low (4)."}, "notes": ["The force constants are from frozen waves at 8 distinct wavevectors, on a superlattice that is at least 11 Å across.", "Its magnetic state has less symmetry than its space group, as has any distortion that comes with it, which can split modes, and where it makes two kinds of one named point, the softer is listed.", "The LO–TO splitting is from Born charges and ε∞ found by perturbation theory with PBEsol+U, on the crystal as relaxed in PBEsol+U, with a U of 3.5 eV on Ru, so the longitudinal modes and the highest frequency are less sure than the rest.", "The sums over the modes are given whether or not the crystal survives to each temperature, and leave out anharmonicity, thermal expansion and the spins' part.", "An instability between the calculated wavevectors could be missed, as could a weak one to a uniform strain.", "The Debye temperature is that of a Debye spectrum with the same mean frequency, and can lie far from the usual one, which rests on the sound waves.", "The dispersion's lines are in the reciprocal axes of the conventional cell, and run from Γ up to the wave that doubles the primitive cell. A point with * is interpolated, which is least sure for the lowest branches, and can make a real mode imaginary. At ζ = 0 the longitudinal modes have their shift for that direction. The moments make some equivalent directions unlike. Each line is only one of those, and its indices don't say which.", "Wavevectors q are in the reciprocal axes of the conventional cell.", "The remaining notes are on the crystal's structure and ground state.", "r²SCAN can choose the wrong magnetic order, or give one to a crystal that really has none."], "caution": "The crystal's structure or ground state is in some doubt; see the notes after the results.", "structure": {"cell": {"a": 12.175, "b": 5.56, "c": 7.276, "beta": 107.69}, "sites": [["Lu", "2a", 0, 0, 0], ["Lu", "4i", 0.3015, 0, 0.1411], ["Lu", "4i", 0.3128, 0, 0.6732], ["Ru", "4h", 0, 0.2207, 0.5], ["O", "4i", 0.0018, 0, 0.2952], ["O", "4i", 0.4988, 0, 0.3203], ["O", "8j", 0.1524, 0.252, 0.072], ["O", "8j", 0.1669, 0.2515, 0.5865]], "relaxed_in": "r²SCAN", "starting_structure": "a guess, made by putting other elements into another crystal's structure, and relaxing or resizing it with learned potentials"}, "values": {"has_imaginary_modes": false, "highest_frequency_cm-1": 834, "optical_frequencies_at_gamma_cm-1": [87, 94, 106, 106, 112, 114, 125, 132, 140, 148, 165, 166, 177, 183, 192, 204, 215, 249, 267, 282, 290, 299, 307, 319, 330, 333, 341, 347, 349, 366, 377, 390, 396, 405, 406, 420, 427, 428, 472, 474, 478, 496, 511, 516, 528, 539, 539, 557, 578, 629, 632, 710, 763, 834], "frequencies_at_zone_boundary_cm-1": {"q = (0, 0, 1/2)": [55, 63, 66, 67, 106, 106, 109, 120, 124, 129, 131, 140, 145, 161, 171, 182, 187, 188, 198, 202, 253, 270, 278, 289, 297, 325, 329, 331, 334, 346, 352, 360, 371, 378, 378, 397, 402, 416, 426, 429, 474, 474, 483, 493, 497, 507, 515, 528, 542, 551, 556, 570, 629, 642, 706, 808, 823], "q = (1, 0, 1/2)": [66, 72, 77, 90, 99, 103, 108, 117, 128, 131, 145, 147, 155, 157, 165, 173, 175, 187, 191, 191, 234, 258, 291, 295, 315, 318, 319, 324, 328, 356, 357, 367, 369, 380, 380, 395, 407, 411, 418, 429, 452, 463, 493, 495, 499, 522, 530, 532, 539, 549, 575, 580, 586, 685, 712, 802, 816], "q = (1, 0, 0)": [68, 70, 76, 82, 87, 91, 119, 124, 124, 124, 124, 140, 142, 148, 179, 181, 182, 183, 202, 222, 233, 266, 288, 292, 299, 315, 320, 326, 332, 342, 360, 368, 368, 384, 387, 398, 401, 409, 411, 430, 459, 470, 491, 495, 496, 525, 530, 530, 540, 546, 575, 582, 591, 692, 723, 764, 834], "q = (1/2, 1/2, 1/2)": [76, 85, 85, 97, 104, 106, 110, 110, 135, 135, 139, 150, 153, 156, 166, 170, 184, 187, 201, 226, 243, 279, 282, 287, 311, 311, 326, 327, 345, 348, 368, 391, 393, 393, 406, 409, 416, 430, 433, 444, 448, 461, 472, 476, 482, 504, 517, 522, 527, 542, 576, 580, 625, 666, 690, 795, 800], "q = (1/2, 1/2, 0)": [77, 79, 82, 94, 98, 105, 111, 112, 116, 122, 124, 148, 158, 162, 168, 172, 176, 184, 220, 230, 246, 269, 284, 289, 303, 327, 330, 336, 346, 350, 377, 381, 392, 394, 402, 404, 419, 430, 439, 441, 447, 450, 480, 482, 483, 498, 507, 511, 534, 546, 576, 590, 633, 670, 695, 744, 832]}, "dispersion_cm-1": {"(ζ, 0, 0)": {"ζ = 0": [0, 0, 0, 87, 95, 106, 106, 114, 115, 125, 133, 140, 148, 165, 166, 178, 183, 204, 207, 216, 249, 267, 282, 290, 299, 308, 319, 330, 333, 347, 349, 360, 366, 377, 390, 396, 405, 406, 425, 427, 461, 472, 478, 493, 496, 516, 528, 536, 539, 539, 557, 585, 629, 710, 725, 763, 834], "ζ = 1/2*": [40, 41, 78, 84, 87, 102, 106, 115, 116, 125, 130, 134, 145, 165, 173, 173, 182, 194, 206, 218, 242, 260, 292, 293, 302, 307, 317, 328, 331, 347, 360, 367, 370, 372, 389, 395, 404, 408, 420, 427, 457, 465, 483, 496, 504, 518, 526, 534, 541, 547, 552, 589, 613, 702, 724, 763, 834], "ζ = 1": [68, 70, 76, 82, 87, 91, 119, 124, 124, 124, 124, 140, 142, 148, 179, 181, 182, 183, 202, 222, 233, 266, 288, 292, 299, 315, 320, 326, 332, 342, 360, 368, 368, 384, 387, 398, 401, 409, 411, 430, 459, 470, 491, 495, 496, 525, 530, 530, 540, 546, 575, 582, 591, 692, 723, 764, 834]}, "(0, ζ, 0)": {"ζ = 0": [0, 0, 0, 93, 94, 106, 106, 112, 115, 125, 132, 141, 148, 165, 166, 177, 183, 192, 204, 215, 249, 267, 282, 290, 303, 307, 319, 331, 341, 347, 349, 366, 366, 390, 391, 396, 405, 406, 420, 427, 428, 472, 474, 478, 496, 511, 521, 528, 539, 557, 578, 629, 632, 638, 710, 763, 834], "ζ = 1/2*": [74, 81, 81, 90, 97, 106, 108, 111, 112, 125, 139, 150, 155, 156, 168, 169, 181, 182, 220, 230, 247, 272, 278, 286, 307, 328, 332, 333, 348, 352, 378, 382, 387, 393, 395, 405, 415, 439, 440, 441, 446, 449, 478, 484, 484, 496, 504, 517, 534, 549, 575, 606, 607, 676, 694, 745, 832], "ζ = 1": [68, 70, 76, 82, 87, 91, 119, 124, 124, 124, 124, 140, 142, 148, 179, 181, 182, 183, 202, 222, 233, 266, 288, 292, 299, 315, 320, 326, 332, 342, 360, 368, 368, 384, 387, 398, 401, 409, 411, 430, 459, 470, 491, 495, 496, 525, 530, 530, 540, 546, 575, 582, 591, 692, 723, 764, 834]}, "(0, 0, ζ)": {"ζ = 0": [0, 0, 0, 87, 95, 106, 106, 114, 115, 125, 133, 140, 148, 165, 166, 178, 183, 193, 204, 230, 249, 267, 282, 291, 299, 319, 329, 333, 338, 347, 349, 361, 366, 377, 390, 396, 405, 406, 426, 427, 472, 473, 478, 496, 498, 512, 516, 528, 539, 539, 557, 579, 629, 635, 710, 798, 834], "ζ = 1/4*": [32, 36, 66, 79, 90, 109, 110, 114, 121, 127, 131, 136, 148, 163, 168, 179, 185, 191, 201, 219, 251, 269, 279, 290, 298, 322, 329, 332, 335, 345, 352, 366, 370, 373, 382, 397, 404, 411, 427, 428, 471, 475, 480, 496, 499, 505, 516, 530, 541, 545, 554, 576, 629, 638, 708, 802, 830], "ζ = 1/2": [55, 63, 66, 67, 106, 106, 109, 120, 124, 129, 131, 140, 145, 161, 171, 182, 187, 188, 198, 202, 253, 270, 278, 289, 297, 325, 329, 331, 334, 346, 352, 360, 371, 378, 378, 397, 402, 416, 426, 429, 474, 474, 483, 493, 497, 507, 515, 528, 542, 551, 556, 570, 629, 642, 706, 808, 823]}}, "density_of_states": {"bin_width_cm-1": 50, "percent_of_modes": [1, 8, 13, 11, 4, 5, 10, 10, 10, 8, 8, 4, 2, 2, 1, 1, 2]}, "mean_frequency_cm-1": 342, "mean_frequency_by_element_cm-1": {"Lu": 135, "Ru": 278, "O": 439}, "debye_temperature_of_the_mean_frequency_K": 656, "widest_gap_cm-1": 19, "branch_groups": [{"branches": 55, "range_cm-1": [0, 725], "kinetic_energy_percent": {"O": 62, "Lu": 27, "Ru": 11}}, {"branches": 2, "range_cm-1": [744, 834], "kinetic_energy_percent": {"O": 94}}], "zero_point_energy_meV_per_atom": 63.6, "vibrational_free_energy_meV_per_atom": {"50 K": 63, "100 K": 62, "200 K": 52, "298 K": 35, "600 K": -55, "1000 K": -229}, "vibrational_entropy_J_per_K_mol_atoms": {"50 K": 1.4, "100 K": 5.3, "200 K": 13.4, "298 K": 20.4, "600 K": 35.5, "1000 K": 47.7}, "isochoric_heat_capacity_J_per_K_mol_atoms": {"50 K": 3.3, "100 K": 8.2, "200 K": 15.5, "298 K": 19.4, "600 K": 23.3, "1000 K": 24.3}, "isochoric_specific_heat_at_298_K_J_per_g_K": 0.291, "mean_on_site_force_constant_N_per_m": {"Lu": 229, "Ru": 604, "O": 204}, "rms_displacement_along_one_axis_at_298_K_Å": {"Lu": 0.062, "Ru": 0.053, "O": 0.074}, "rms_displacement_along_one_axis_at_0_K_Å": {"Lu": 0.029, "Ru": 0.029, "O": 0.054}, "rms_displacement_by_axis_at_298_K_Å": {"Lu": {"a": 0.059, "b": 0.064, "c": 0.061}, "Ru": {"a": 0.051, "b": 0.051, "c": 0.056}, "O": {"a": 0.076, "b": 0.071, "c": 0.075}}}, "ground_state": {"method": "r²SCAN", "program": "dft", "energy_above_hull_meV_per_atom": 0, "magnetic_order": "antiferromagnetic"}, "notes_on_the_results": {"notes": ["The optical frequencies at Γ are without the shift of the longitudinal modes, which takes none above the highest.", "The zone's boundary is listed only where a wave doubles the cell. The softest mode there has 93% of its kinetic energy on Lu, and moves the atoms mostly along b. Lu moves furthest.", "The forces are those of its calculated antiferromagnetic order at 0 K.", "The remaining notes are on the crystal's structure and ground state.", "Without a U, the gap in r²SCAN of a compound with moments on an open d shell can be several times too narrow.", "The ground state leaves out spin–orbit coupling, which is strong on Ru, and can change or remove the moments, and with them the order and any gap."]}, "run_times": {"this_property": ["r²SCAN single point, 271 runs (spin-polarised): from 86 s (38 atoms, 144 k-points) to 34 min (76 atoms, 72 k-points) on 16 vCPUs, summing to 27 h.", "PBEsol+U single point, 5 runs (38 atoms, spin-polarised): from 18 s to 2.2 min (both of those: 24 k-points) on 16 vCPUs (AMD EPYC), summing to 4.5 min.", "PBEsol+U search for the lowest filling of the orbitals (38 atoms, 8 k-points, spin-polarised, light settings): 6.3 min on 4 vCPUs (AMD EPYC).", "PBEsol+U relaxation (38 atoms, 48 k-points, spin-polarised, 7 steps): 48 s on 16 vCPUs (AMD EPYC).", "PBEsol+U single point with band energies, 2 runs (38 atoms, 100 k-points, spin-polarised): 1.9 min (bands at 36 k-points) and 2.1 min (bands at 91 k-points) on 16 vCPUs (AMD EPYC).", "PBEsol+U DFPT permittivity and Born charges with their ground state (38 atoms, 60 k-points, 96-point k-mesh for the field's response in a reduced basis, spin-polarised): 13 min on 32 vCPUs (AMD EPYC).", "phonopy, phonon spectrum and thermal properties from given force constants (19 atoms): 29 s on 4 vCPUs (Intel Xeon).", "phonopy, phonon density of states from given force constants (19 atoms): 12 s on 4 vCPUs (Intel Xeon).", "phonopy, phonon dispersion from given force constants (19 atoms): 2 s on 4 vCPUs (Intel Xeon).", "Together these used 438 vCPU-hours."]}}